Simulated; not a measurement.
{"property": "the binding of an adsorbed atom to a step, and its effect on the step's energy", "crystal": "fcc Ag", "terrace": "(111)", "step": "the B step (close-packed, with a triangular microfacet)", "guest": "S", "series": ["Adsorbed atoms at the B step (close-packed, with a triangular microfacet) on Ag(111), by the guest", "S adsorbed at steps, by the surface and its step"], "method": "Plane-wave PAW DFT in VASP 6.6.1, in r²SCAN+rVV10, PBEsol and RPBE, with the datasets S and Ag (made for PBE), a cutoff of 400 eV and 0.3 eV of first-order Methfessel–Paxton smearing, from which the energies are extrapolated to none. In rVV10, b is 11.95. PBEsol relaxed the atoms, keeping their symmetry, until no force passed 0.020 eV/Å, with rough real-space projectors and 8 k-points in the whole zone. Each method's energy is a single point on that structure, stretched to the method's own bulk lattice, on 16 k-points in PBEsol and as dense a mesh in the others. The runs have no spin. There is no spin–orbit, zero-point or thermal term. No reconstruction was tried, though some real faces and edges have one. The slab is a (332) vicinal face of 81 atoms, about 5 layers thick with its lowest 39 atoms held, whose terraces are 13.2 Å wide. It has one guest in each 8.6 Å along the steps. All sites share that cell and k-mesh, and the single points have a dipole correction.", "definitions": "The guest was relaxed from 4 hollow, bridge and top sites in the terrace's middle, and from 7 at the step: the hollows beside its edge or its foot, which is the lower terrace's first bare row, and the edge's bridges and tops. Of those starts, 2 were stopped after at most 15 steps, while still moving and over 0.5 eV above the lowest at the same place. Starts that ended alike are listed once, and one that slid to a repeat of a terrace's site nearer to a step is left out, though it can lie lower. Up to three sites at each place, within 0.15 eV of its lowest, then had each method's single point. No vibrations were calculated, so some sites may be saddles. Sites under the surface, at kinks or in place of a host's atom weren't tried, and may lie lower. The binding is the lowest energy in the terrace's middle less the lowest at the step, so a positive one means that the guest gathers at steps. The ratio of occupancies is the Boltzmann factor of that alone, for dilute guests in equilibrium. The change in the step's energy is for moving one guest from the terraces to each 8.6 Å of step. Distances are PBEsol's, with the edge and the terrace's plane taken at the unrelaxed sites, and neighbours' coordinates are along the step, across it towards the lower terrace, and up from the terrace. A change in the work function is from the clean slab's, is converged only to about 0.04 eV, and is left out where a run's density hadn't settled enough for that.", "known_errors": "This method missed our check against 30 observations of whether a guest gathers at steps, which asked it to beat always guessing steps. The sign of r²SCAN+rVV10's binding was right in 27 of the 29 that it was run on, and PBEsol's and RPBE's in 28 of 30, exactly as many as by that guess. Every wrong sign was that of a binding within about 0.06 eV of zero, and r²SCAN+rVV10's for Fe in Pt compared unlike magnetic states. The test is weak: only two of the observed guests stay on terraces, several were seen as rows and not as single atoms, and it doesn't test the binding's size. Those counts are for our usual k-mesh. On a denser one, r²SCAN+rVV10's binding of S on Cu(100) goes from just under zero to 0.02 eV, which makes that sign wrong too. The cell's size is the largest numerical error that we found. In PBEsol tests of guests on Cu, Mo and Ru, terraces about 1.5 times as wide moved the binding by 0.01 to 0.12 eV, which is 5 to 40% of those over 0.1 eV. From five to seven layers, that of Cu in Mo ranged from 0.30 to 0.35 eV. From five to eight, that of In in Cu fell from 0.13 to 0.09 eV, though on a denser k-mesh only from 0.11 to 0.10. Denser meshes moved four guests' bindings by at most 0.02 eV (17%), but that of S on a thinner slab of Cu(100) from 0.03 to 0.06 eV. For 40 guests on Cu and Ag that we chose for their sensitivity to the mesh, one 1.4 times as dense each way as our usual one moved the bindings by a median of 0.03 eV and by at most 0.05 eV, and those over 0.1 eV by 4 to 30%. On Al, a mesh 1.7 times as dense each way as our usual one moved them by up to 0.05 eV, which took that of Ag from 0.25 to 0.20 eV (20%). Relaxing in each method moved those of In and O on Cu, which have no spin, by under 0.01 eV (5%). In r²SCAN+rVV10 it lowered that of Mo in Cu, whose moment differs between methods, by 0.03 eV (19%). Randomly moved starts found no lower site in four cases.", "binding_to_the_step_eV": {"r²SCAN+rVV10": 0.26, "PBEsol": 0.23}, "lowest_at_the_step": {"r²SCAN+rVV10": "site 3", "PBEsol": "site 3", "RPBE": "site 4, or site 3, within 0.05 eV"}, "check_of_the_k_mesh": "On the relaxations' mesh, which is about 1.5 times as coarse each way, PBEsol's binding changes by +7 meV (3%), and its energies relative to the terrace by up to 31 meV.", "log10_of_the_ratio_of_the_best_step_site's_occupancy_to_the_best_terrace_site's": {"25 °C": {"r²SCAN+rVV10": 4.4, "PBEsol": 3.8, "RPBE": 2.1}, "200 °C": {"r²SCAN+rVV10": 2.8, "PBEsol": 2.4, "RPBE": 1.3}, "400 °C": {"r²SCAN+rVV10": 1.9, "PBEsol": 1.7, "RPBE": 0.9}}, "change_in_the_step's_energy_at_this_coverage_meV_per_ang": {"r²SCAN+rVV10": -30, "PBEsol": -26, "RPBE": -14}, "sites": [{"site": 1, "place": "on the terrace, in an fcc hollow", "nearest_atoms": "3 Ag of the terrace at 2.40 to 2.41 Å", "above_the_terrace's_plane_ang": 1.64, "energy_relative_to_the_lowest_on_the_terrace_eV": {"r²SCAN+rVV10": 0.0, "PBEsol": 0.0, "RPBE": 0.0}, "change_in_the_work_function_eV": {"PBEsol": 0.26}, "neighbours_from_the_guest_ang": ["Ag 0.00 -1.74 -1.64", "Ag 1.52 0.89 -1.64", "Ag -1.52 0.89 -1.64"]}, {"site": 2, "place": "on the terrace, in an hcp hollow", "nearest_atoms": "3 Ag of the terrace at 2.41 Å", "above_the_terrace's_plane_ang": 1.69, "energy_relative_to_the_lowest_on_the_terrace_eV": {"r²SCAN+rVV10": 0.05, "PBEsol": 0.05, "RPBE": 0.05}, "change_in_the_work_function_eV": {"PBEsol": 0.26}}, {"site": 3, "place": "at the step", "nearest_atoms": "1 Ag of the foot at 2.51 Å, 2 Ag of the edge at 2.57 Å and 2 Ag of the terrace at 2.66 Å", "beyond_the_edge_ang": 2.11, "above_the_edge_ang": -0.36, "energy_relative_to_the_lowest_on_the_terrace_eV": {"r²SCAN+rVV10": -0.26, "PBEsol": -0.23}, "change_in_the_work_function_eV": {"PBEsol": 0.16}, "neighbours_from_the_guest_ang": ["Ag 0.00 -1.30 -2.14", "Ag 1.46 -2.11 0.23", "Ag -1.46 -2.11 0.23", "Ag 1.45 1.24 -1.85", "Ag -1.45 1.24 -1.85"]}, {"site": 4, "place": "at the step, in an fcc hollow", "nearest_atoms": "2 Ag of the edge at 2.39 Å and 1 Ag of the terrace at 2.42 Å", "beyond_the_edge_ang": -0.78, "above_the_edge_ang": 1.58, "change_in_the_work_function_eV": {"PBEsol": 0.45}}, {"site": 5, "place": "at the step, in an hcp hollow", "nearest_atoms": "1 Ag of the edge at 2.39 Å and 2 Ag of the terrace at 2.44 Å", "beyond_the_edge_ang": -1.52, "above_the_edge_ang": 1.65, "energy_above_this_place's_lowest_in_the_relaxations_eV": {"PBEsol": 0.32}}, {"site": 6, "place": "at the step", "nearest_atoms": "1 Ag of the edge at 2.39 Å, 1 Ag of the terrace at 2.42 Å and 2 Ag of the foot at 2.63 Å", "beyond_the_edge_ang": 2.08, "above_the_edge_ang": -0.42, "energy_above_this_place's_lowest_in_the_relaxations_eV": {"PBEsol": 0.32}}, {"site": 7, "place": "at the step", "nearest_atoms": "2 Ag of the edge at 2.31 Å", "beyond_the_edge_ang": 0.81, "above_the_edge_ang": 1.42, "energy_above_this_place's_lowest_in_the_relaxations_eV": {"PBEsol": 0.74}}], "clean_slab_in_PBEsol": {"work_function_eV": 4.48, "atom_of_the_terrace": {"neighbours_within_3.4_ang": 9, "filled_d_states'_centre_relative_to_the_Fermi_level_eV": -4.13}, "atom_of_the_foot": {"neighbours_within_3.4_ang": 11, "filled_d_states'_centre_relative_to_the_Fermi_level_eV": -4.29}, "atom_of_the_edge": {"neighbours_within_3.4_ang": 7, "filled_d_states'_centre_relative_to_the_Fermi_level_eV": -4.06}}, "bulk_lattices_ang": {"r²SCAN+rVV10": {"a": 4.089}, "PBEsol": {"a": 4.055}, "RPBE": {"a": 4.209}}, "run_times": ["r²SCAN+rVV10 fit of a bulk lattice, in VASP (1 atoms): 97 s on 16 vCPUs (Intel Xeon).", "PBEsol fit of a bulk lattice, in VASP (1 atoms): 34 s on 16 vCPUs (AMD EPYC).", "RPBE fit of a bulk lattice, in VASP (1 atoms): 71 s on 16 vCPUs (AMD EPYC).", "PBEsol relaxation of a slab, in VASP (27 atoms): 362 s on 16 vCPUs (Intel Xeon).", "PBEsol relaxation of a slab, in VASP, 9 runs (82 atoms): 900 to 2,781 s each on 32 vCPUs (AMD EPYC).", "PBEsol relaxation of a slab, in VASP, which ended unfinished, 3 runs (82 atoms): 1,533 to 3,686 s each on 32 vCPUs (AMD EPYC, Intel Xeon).", "PBEsol single point of a slab, in VASP, 6 runs (81 to 82 atoms): 641 to 1,713 s each on 32 vCPUs (AMD EPYC, Intel Xeon).", "r²SCAN+rVV10 single point of a slab, in VASP, 4 runs (82 atoms): 1,265 to 2,314 s each on 32 vCPUs (AMD EPYC, Intel Xeon).", "RPBE single point of a slab, in VASP, 4 runs (82 atoms): 691 to 950 s each on 32 vCPUs (AMD EPYC, Intel Xeon)."]}